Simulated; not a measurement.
{"material": "P6₃/mmc MoSe₂(0001) on R-3c Al₂O₃(0001)", "family": "junctions of semiconductors and insulators", "design": {"substrate": "Al2O3", "film": "MoSe2", "fit": 1}, "method": "One abrupt interface between two stoichiometric slabs in vacuum, at 0 K, with the film strained to the substrate. Indices are on the axes of each space group's standard setting. Each crystal was relaxed beforehand in r²SCAN+rVV10 in VASP. The learned potential PET-MAD ranked its faces and endings, and with D3 chose the arrangement, and but for magnetic metals and some other magnets set the film's thinning and inner displacements and each slab's far face, which DFT holds as they are. r²SCAN+rVV10 in our DFT code (PAW, 480 eV, dipole correction) relaxed up to 6 Å on each side of the interface, and the same atoms of each slab alone, for up to three pairs of endings. The values are those of the pair with the highest work of separation less the cost of its two cuts, which is the potential's less what the bare slabs gain in DFT. Band edges are those of the unstrained bulk crystals in HSE06, plus any spin–orbit shift from r²SCAN in VASP, lined up by the atoms' potentials in each slab's middle, and followed to the interface along any field there.", "check_against_measurements": {"summary": "The valence offsets were compared with published measurements on 103 pairs, whatever face was measured, and the conduction offsets on 40, many of them derived from measured gaps. They were 0.91 and 0.93 eV off (root mean square). Half of the valence offsets were within 0.38 eV, but 19 missed by over 1 eV, and the worst by 3.9 eV. Sorted afterwards, those with a face that is said to be made neutral by a partly filled plane, or with a warning of a field, did no better than predicting no change, and those with a gap of over 6 eV were about 1.2 eV off. The work and the dipole are unchecked. About a fifth of the library was added after this comparison: most of its magnets, ordered alloys and semimetals, every crystal of over 24 atoms, and those with Pr, Nd or a noble gas.", "properties": {"valence offset": {"bar": "missed, with a mean error in a change of 0.92 eV, against a bar of 0.35 and 1.76 for predicting no change", "least_change_taken_as_resolved": "0.95 eV"}, "conduction offset": {"bar": "missed, with a mean error in a change of 0.70 eV, against a bar of 0.35 and 1.42 for predicting no change", "least_change_taken_as_resolved": "0.95 eV"}}}, "known_limit": "Our DFT code often warns that a k-mesh, which is shifted off Γ, lacks the crystal's symmetry. For 107 bulk crystals with that warning, the HSE06 gaps were within 0.1 eV of VASP's. Its effect on the slabs is untested.", "warnings": ["Nothing tests how far the two crystals would react in time, or whether this interface could be grown. Other faces, endings or oxygen contents can give very different values."], "substrate": {"formula": "Al2O3", "space_group": "R-3c", "lattice_lengths_A": [4.749, 4.749, 12.952], "face": "(0001)", "cells_in_the_ending": 1, "outer_planes_before_relaxing": "Al, O₃ at 0.8 Å, Al at 1.7 Å, Al at 2.2 Å", "on_the_relaxed_bare_face": "each element's outermost atom lies at a depth of 0.0 Å for Al and 0.2 Å for O", "hse06_gap_eV": 8.2, "r2scan_rvv10_gap_without_spin_orbit_coupling_eV": 7.18, "spin_orbit_coupling_included": false, "bare_ionisation_energy_eV": 7.6, "bare_electron_affinity_eV": -0.6}, "film": {"formula": "MoSe2", "space_group": "P6_3/mmc", "lattice_lengths_A": [3.31, 3.31, 13.126], "face": "(0001)", "cells_in_the_ending": 1, "outer_planes_before_relaxing": "Se, Mo at 1.7 Å", "on_the_relaxed_bare_face": "each element's outermost atom lies at a depth of 0.0 Å for Se and 1.7 Å for Mo", "note": "The lattice lengths are the unstrained crystal's, and the bare levels the strained film's.", "hse06_gap_eV": 1.4, "r2scan_rvv10_gap_without_spin_orbit_coupling_eV": 1.0, "spin_orbit_coupling_included": true, "bare_ionisation_energy_eV": 5.19, "bare_electron_affinity_eV": 3.79}, "fit": "9 cells of MoSe₂(0001) on 4 of Al₂O₃(0001), with [2-1-10] along [1-210], in 78.1 Å² and 268 atoms; the film is strained by −4.3% and −4.3% in the plane and +2.7% along its normal", "values": {"valence_offset_eV": 2.03, "conduction_offset_eV": -4.77, "work_of_separation_J_per_m2": 0.48, "shortest_distance_across_A": 2.8, "interface_dipole_eV": -0.38, "alignment": "straddling (type I), with the lower conduction edge in MoSe₂ and the higher valence edge in MoSe₂"}, "standard_errors": {}, "definitions": {"valence_offset_eV": "The film's valence edge less the substrate's.", "conduction_offset_eV": "The film's conduction edge less the substrate's.", "work_of_separation_J_per_m2": "The energy to part the interface into two relaxed slabs, with the film still strained.", "shortest_distance_across_A": "The shortest distance between an atom of the substrate and one of the film.", "interface_dipole_eV": "How far joining raises the film's levels against the substrate's, from where a common vacuum level puts them."}, "search": ["the learned potential PET-MAD, with D3's dispersion, relaxed 32 placings, and has a work of separation of 0.64 J/m² for this one", "Al₂O₃ ends, before relaxing and in one cell of its face, in Al, O₃ at 0.8 Å, Al at 1.7 Å, Al at 2.2 Å", "MoSe₂ ends, before relaxing and in one cell of its face, in Se, Mo at 1.7 Å"], "other_endings": [], "bonding": "shortest distance across 2.80 Å (Se–Al, the film's atom first); contacts within 1.17 times their covalent radii and 0.7 Å of both atoms' shortest: Se–Al 1.3 per nm² at 2.80 Å", "structure": {"cell_A": [[9.498, 0.0, 0.0], [-4.749, 8.226, 0.0], [0.0, 0.0, 56.0]], "symbols": "Al O O O Al Al O O O Al Al O O O Al Al O O O Al Al O O O Al Al O O O Al Al O O O Al Al O O O Al Al O O O Al Al O O O Al Al O O O Al Al O O O Al Al O O O Al Al O O O Al Al O O O Al Al O O O Al Al O O O Al Al O O O Al Al O O O Al Al O O O Al Al O O O Al Al O O O Al Al O O O Al Al O O O Al Al O O O Al Al O O O Al Al O O O Al Al O O O Al Al O O O Al Al O O O Al Al O O O Al Al O O O Al Se Mo Se Se Mo Se Se Mo Se Se Mo Se Se Mo Se Se Mo Se Se Mo Se Se Mo Se Se Mo Se Se Mo Se Se Mo Se Se Mo Se Se Mo Se Se Mo Se Se Mo Se Se Mo Se Se Mo Se Se Mo Se Se Mo Se Se Mo Se Se Mo Se Se Mo Se Se Mo Se Se Mo Se Se Mo Se Se Mo Se Se Mo Se Se Mo Se Se Mo Se Se Mo Se Se Mo Se Se Mo Se Se Mo Se Se Mo Se Se Mo Se Se Mo Se", "substrate_atoms": 160, "positions_from_the_learned_potential_A": [[0.0, 2.74, 7.02], [0.8, 1.27, 7.22], [0.87, 4.17, 7.22], [3.07, 2.78, 7.22], [2.37, 1.37, 8.1], [7.12, 4.11, 8.36], [1.64, 0.09, 9.36], [3.85, 1.37, 9.36], [1.63, 2.65, 9.36], [0.0, 2.74, 10.24], [2.37, 1.37, 10.7], [0.73, 4.0, 11.54], [-1.45, 2.74, 11.54], [0.73, 1.48, 11.54], [2.37, 4.11, 12.38], [0.0, 2.74, 12.86], [1.65, 2.85, 13.7], [-0.92, 4.11, 13.7], [4.02, 1.26, 13.7], [2.37, 1.37, 14.54], [0.0, 0.0, 15.02], [3.1, 2.63, 15.86], [0.92, 1.37, 15.86], [3.1, 0.11, 15.86], [-0.0, 2.74, 16.7], [2.37, 1.37, 17.18], [-0.73, 1.48, 18.02], [1.45, 2.74, 18.02], [-0.73, 4.0, 18.02], [2.37, 4.11, 18.88], [0.0, 2.74, 19.34], [0.74, 1.27, 20.18], [0.9, 4.13, 20.19], [3.1, 2.83, 20.19], [2.37, 1.38, 21.2], [4.75, 8.22, 21.45], [1.58, 0.1, 22.33], [3.88, 1.32, 22.34], [1.63, 2.71, 22.34], [-0.04, 2.73, 22.69], [-2.37, 6.86, 7.02], [-1.57, 5.38, 7.22], [3.25, 0.06, 7.22], [0.7, 6.89, 7.22], [0.0, 5.48, 8.1], [4.75, 8.23, 8.36], [-0.74, 4.2, 9.36], [1.48, 5.48, 9.36], [-0.74, 6.76, 9.36], [-2.37, 6.85, 10.24], [-0.0, 5.48, 10.7], [-1.65, 8.11, 11.54], [-3.83, 6.85, 11.54], [-1.65, 5.6, 11.54], [-0.0, 8.23, 12.38], [-2.37, 6.85, 12.86], [-0.73, 6.97, 13.7], [-3.29, 8.23, 13.7], [1.65, 5.37, 13.7], [-0.0, 5.48, 14.54], [-2.37, 4.11, 15.02], [0.73, 6.74, 15.86], [-1.45, 5.48, 15.86], [0.73, 4.22, 15.86], [-2.37, 6.85, 16.7], [0.0, 5.48, 17.18], [-3.1, 5.6, 18.02], [-0.92, 6.85, 18.02], [-3.1, 8.11, 18.02], [4.75, 0.0, 18.87], [-2.38, 6.86, 19.34], [-1.63, 5.39, 20.19], [3.27, 0.01, 20.19], [0.73, 6.95, 20.18], [0.01, 5.49, 21.2], [-2.37, 4.12, 21.45], [-0.8, 4.21, 22.34], [1.53, 5.45, 22.34], [-0.7, 6.81, 22.33], [-2.37, 6.86, 22.63], [4.75, 2.74, 7.02], [5.55, 1.27, 7.22], [5.62, 4.17, 7.22], [7.82, 2.78, 7.22], [7.12, 1.37, 8.1], [2.37, 4.11, 8.36], [6.39, 0.09, 9.36], [8.6, 1.37, 9.36], [6.38, 2.65, 9.36], [4.75, 2.74, 10.24], [7.12, 1.37, 10.7], [5.48, 4.0, 11.54], [3.29, 2.74, 11.54], [5.48, 1.48, 11.54], [7.12, 4.11, 12.38], [4.75, 2.74, 12.86], [6.4, 2.85, 13.7], [3.83, 4.11, 13.7], [8.77, 1.26, 13.7], [7.12, 1.37, 14.54], [4.75, 0.0, 15.02], [7.85, 2.63, 15.86], [5.67, 1.37, 15.86], [7.85, 0.11, 15.86], [4.75, 2.74, 16.7], [7.12, 1.37, 17.18], [4.02, 1.48, 18.02], [6.2, 2.74, 18.02], [4.02, 4.0, 18.02], [7.12, 4.11, 18.87], [4.75, 2.75, 19.34], [5.49, 1.28, 20.18], [5.65, 4.12, 20.18], [7.86, 2.84, 20.18], [7.12, 1.37, 21.18], [4.74, 0.01, 21.45], [6.31, 0.11, 22.32], [8.62, 1.3, 22.32], [6.44, 2.71, 22.32], [4.78, 2.72, 22.7], [2.38, 6.86, 7.02], [3.18, 5.38, 7.22], [8.0, 0.06, 7.22], [5.45, 6.89, 7.22], [4.75, 5.48, 8.1], [0.0, 8.23, 8.36], [4.01, 4.2, 9.36], [6.23, 5.48, 9.36], [4.01, 6.76, 9.36], [2.37, 6.85, 10.24], [4.75, 5.48, 10.7], [3.1, 8.11, 11.54], [0.92, 6.85, 11.54], [3.1, 5.6, 11.54], [4.75, 8.23, 12.38], [2.37, 6.85, 12.86], [4.02, 6.97, 13.7], [1.45, 8.23, 13.7], [6.4, 5.37, 13.7], [4.75, 5.48, 14.54], [2.37, 4.11, 15.02], [5.48, 6.74, 15.86], [3.29, 5.48, 15.86], [5.48, 4.22, 15.86], [2.37, 6.85, 16.7], [4.75, 5.48, 17.18], [1.65, 5.6, 18.02], [3.83, 6.85, 18.02], [1.65, 8.11, 18.02], [9.5, 0.0, 18.87], [2.37, 6.85, 19.34], [3.12, 5.38, 20.19], [8.02, 0.0, 20.18], [5.48, 6.94, 20.19], [4.74, 5.48, 21.2], [2.38, 4.11, 21.48], [3.96, 4.18, 22.34], [6.25, 5.43, 22.33], [4.04, 6.81, 22.34], [2.38, 6.89, 22.69], [3.89, 1.42, 48.98], [5.47, 2.34, 47.27], [3.89, 1.42, 45.57], [5.47, 2.34, 42.25], [3.89, 1.42, 40.54], [5.47, 2.34, 38.83], [3.89, 1.42, 35.51], [5.47, 2.33, 33.81], [3.88, 1.42, 32.1], [5.49, 2.33, 28.76], [3.88, 1.42, 27.09], [5.43, 2.35, 25.38], [7.06, 1.42, 48.98], [-0.86, 2.34, 47.27], [7.05, 1.42, 45.57], [-0.86, 2.34, 42.25], [7.05, 1.42, 40.54], [-0.86, 2.34, 38.83], [7.05, 1.42, 35.51], [-0.86, 2.33, 33.81], [7.05, 1.42, 32.1], [-0.88, 2.32, 28.77], [7.06, 1.42, 27.03], [-0.82, 2.37, 25.37], [0.73, 1.42, 48.98], [2.31, 2.34, 47.27], [0.72, 1.42, 45.57], [2.3, 2.34, 42.25], [0.72, 1.42, 40.54], [2.3, 2.34, 38.83], [0.72, 1.42, 35.51], [2.3, 2.33, 33.81], [0.72, 1.42, 32.1], [2.31, 2.33, 28.79], [0.73, 1.42, 27.08], [2.31, 2.34, 25.39], [0.73, 6.91, 48.98], [2.31, 7.82, 47.27], [0.72, 6.9, 45.57], [2.3, 7.82, 42.25], [0.72, 6.91, 40.54], [2.3, 7.82, 38.83], [0.72, 6.9, 35.51], [2.3, 7.82, 33.81], [0.72, 6.9, 32.1], [2.3, 7.84, 28.76], [0.72, 6.9, 27.08], [2.32, 7.77, 25.38], [3.89, 6.91, 48.98], [-4.03, 7.82, 47.27], [3.89, 6.9, 45.57], [-4.03, 7.82, 42.25], [3.89, 6.91, 40.54], [-4.03, 7.82, 38.83], [3.89, 6.9, 35.51], [-4.03, 7.82, 33.81], [3.88, 6.9, 32.1], [-4.03, 7.82, 28.8], [3.9, 6.9, 27.09], [-4.02, 7.81, 25.4], [-2.44, 6.91, 48.98], [-0.86, 7.82, 47.27], [-2.44, 6.9, 45.57], [-0.86, 7.82, 42.25], [-2.44, 6.91, 40.54], [-0.86, 7.82, 38.83], [-2.45, 6.9, 35.51], [-0.86, 7.82, 33.81], [-2.45, 6.9, 32.1], [-0.85, 7.82, 28.79], [-2.44, 6.91, 27.11], [-0.87, 7.82, 25.4], [2.31, 4.16, 48.98], [3.89, 5.08, 47.27], [2.31, 4.16, 45.57], [3.89, 5.08, 42.25], [2.3, 4.17, 40.54], [3.89, 5.08, 38.83], [2.3, 4.16, 35.51], [3.88, 5.08, 33.81], [2.3, 4.16, 32.1], [3.89, 5.08, 28.8], [2.31, 4.16, 27.1], [3.88, 5.08, 25.39], [5.47, 4.16, 48.98], [-2.44, 5.08, 47.27], [5.47, 4.16, 45.57], [-2.44, 5.08, 42.25], [5.47, 4.17, 40.54], [-2.44, 5.08, 38.83], [5.47, 4.16, 35.51], [-2.45, 5.08, 33.81], [5.47, 4.16, 32.1], [-2.45, 5.07, 28.79], [5.47, 4.17, 27.08], [-2.43, 5.09, 25.4], [-0.86, 4.16, 48.98], [0.72, 5.08, 47.27], [-0.86, 4.16, 45.57], [0.72, 5.08, 42.25], [-0.86, 4.17, 40.54], [0.72, 5.08, 38.83], [-0.86, 4.16, 35.51], [0.72, 5.08, 33.81], [-0.86, 4.16, 32.1], [0.72, 5.08, 28.8], [-0.85, 4.17, 27.09], [0.72, 5.07, 25.39]], "relaxed_positions_A": [[0.0, 2.74, 7.02], [0.8, 1.27, 7.22], [0.87, 4.17, 7.22], [3.07, 2.78, 7.22], [2.37, 1.37, 8.1], [7.12, 4.11, 8.36], [1.64, 0.09, 9.36], [3.85, 1.37, 9.36], [1.63, 2.65, 9.36], [0.0, 2.74, 10.24], [2.37, 1.37, 10.7], [0.73, 4.0, 11.54], [-1.45, 2.74, 11.54], [0.73, 1.48, 11.54], [2.37, 4.11, 12.38], [0.0, 2.74, 12.86], [1.65, 2.85, 13.7], [-0.92, 4.11, 13.7], [4.02, 1.26, 13.7], [2.37, 1.37, 14.54], [0.0, 0.0, 15.02], [3.1, 2.63, 15.86], [0.92, 1.37, 15.86], [3.1, 0.11, 15.86], [0.0, 2.74, 16.7], [2.37, 1.37, 17.18], [-0.73, 1.48, 18.02], [1.45, 2.74, 18.02], [-0.73, 4.0, 18.02], [2.37, 4.11, 18.87], [0.01, 2.75, 19.33], [0.74, 1.28, 20.18], [0.9, 4.13, 20.2], [3.09, 2.83, 20.2], [2.36, 1.4, 21.22], [4.74, 8.23, 21.47], [1.57, 0.11, 22.33], [3.88, 1.32, 22.35], [1.63, 2.72, 22.35], [-0.04, 2.73, 22.66], [-2.37, 6.86, 7.02], [-1.57, 5.38, 7.22], [3.25, 0.06, 7.22], [0.7, 6.89, 7.22], [0.0, 5.48, 8.1], [4.75, 8.23, 8.36], [-0.74, 4.2, 9.36], [1.48, 5.48, 9.36], [-0.74, 6.76, 9.36], [-2.37, 6.85, 10.24], [-0.0, 5.48, 10.7], [-1.65, 8.11, 11.54], [-3.83, 6.85, 11.54], [-1.65, 5.6, 11.54], [0.0, 8.23, 12.38], [-2.37, 6.85, 12.86], [-0.73, 6.97, 13.7], [-3.29, 8.23, 13.7], [1.65, 5.37, 13.7], [0.0, 5.48, 14.54], [-2.37, 4.11, 15.02], [0.73, 6.74, 15.86], [-1.45, 5.48, 15.86], [0.73, 4.22, 15.86], [-2.37, 6.85, 16.7], [0.0, 5.48, 17.18], [-3.1, 5.6, 18.02], [-0.92, 6.85, 18.02], [-3.1, 8.11, 18.02], [4.77, -0.0, 18.86], [-2.37, 6.86, 19.28], [-1.64, 5.43, 20.23], [3.24, -0.02, 20.23], [0.74, 6.95, 20.18], [0.03, 5.49, 21.22], [-2.38, 4.1, 21.46], [-0.8, 4.21, 22.35], [1.53, 5.45, 22.35], [-0.69, 6.81, 22.33], [-2.38, 6.86, 22.1], [4.75, 2.74, 7.02], [5.55, 1.27, 7.22], [5.62, 4.17, 7.22], [7.82, 2.78, 7.22], [7.12, 1.37, 8.1], [2.37, 4.11, 8.36], [6.39, 0.09, 9.36], [8.6, 1.37, 9.36], [6.38, 2.65, 9.36], [4.75, 2.74, 10.24], [7.12, 1.37, 10.7], [5.48, 4.0, 11.54], [3.29, 2.74, 11.54], [5.48, 1.48, 11.54], [7.12, 4.11, 12.38], [4.75, 2.74, 12.86], [6.4, 2.85, 13.7], [3.83, 4.11, 13.7], [8.77, 1.26, 13.7], [7.12, 1.37, 14.54], [4.75, 0.0, 15.02], [7.85, 2.63, 15.86], [5.67, 1.37, 15.86], [7.85, 0.11, 15.86], [4.75, 2.74, 16.7], [7.12, 1.37, 17.18], [4.02, 1.48, 18.02], [6.2, 2.74, 18.02], [4.02, 4.0, 18.02], [7.11, 4.1, 18.86], [4.74, 2.74, 19.33], [5.48, 1.27, 20.18], [5.65, 4.11, 20.18], [7.86, 2.85, 20.18], [7.12, 1.37, 21.18], [4.76, 0.01, 21.46], [6.32, 0.12, 22.33], [8.61, 1.3, 22.33], [6.43, 2.69, 22.33], [4.78, 2.72, 22.68], [2.38, 6.86, 7.02], [3.18, 5.38, 7.22], [8.0, 0.06, 7.22], [5.45, 6.89, 7.22], [4.75, 5.48, 8.1], [0.0, 8.23, 8.36], [4.01, 4.2, 9.36], [6.23, 5.48, 9.36], [4.01, 6.76, 9.36], [2.37, 6.85, 10.24], [4.75, 5.48, 10.7], [3.1, 8.11, 11.54], [0.92, 6.85, 11.54], [3.1, 5.6, 11.54], [4.75, 8.23, 12.38], [2.37, 6.85, 12.86], [4.02, 6.97, 13.7], [1.45, 8.23, 13.7], [6.4, 5.37, 13.7], [4.75, 5.48, 14.54], [2.37, 4.11, 15.02], [5.48, 6.74, 15.86], [3.29, 5.48, 15.86], [5.48, 4.22, 15.86], [2.37, 6.85, 16.7], [4.75, 5.48, 17.18], [1.65, 5.6, 18.02], [3.83, 6.85, 18.02], [1.65, 8.11, 18.02], [9.49, 0.02, 18.86], [2.38, 6.85, 19.33], [3.12, 5.38, 20.2], [8.03, -0.0, 20.18], [5.52, 6.93, 20.23], [4.73, 5.46, 21.22], [2.37, 4.11, 21.47], [3.95, 4.17, 22.35], [6.24, 5.42, 22.33], [4.04, 6.81, 22.35], [2.38, 6.89, 22.66], [3.9, 1.42, 48.95], [5.48, 2.33, 47.24], [3.9, 1.42, 45.54], [5.48, 2.33, 42.22], [3.9, 1.42, 40.51], [5.48, 2.33, 38.8], [3.9, 1.41, 35.48], [5.48, 2.33, 33.78], [3.9, 1.41, 32.07], [5.5, 2.32, 28.77], [3.9, 1.4, 27.1], [5.45, 2.33, 25.37], [7.07, 1.42, 48.95], [-0.85, 2.33, 47.24], [7.07, 1.42, 45.54], [-0.85, 2.33, 42.22], [7.06, 1.42, 40.51], [-0.85, 2.33, 38.8], [7.06, 1.41, 35.48], [-0.85, 2.33, 33.78], [7.06, 1.41, 32.07], [-0.86, 2.31, 28.77], [7.07, 1.41, 27.03], [-0.81, 2.35, 25.37], [0.74, 1.42, 48.95], [2.32, 2.33, 47.24], [0.73, 1.42, 45.54], [2.32, 2.33, 42.22], [0.73, 1.42, 40.51], [2.31, 2.33, 38.8], [0.73, 1.41, 35.48], [2.31, 2.33, 33.78], [0.73, 1.41, 32.07], [2.32, 2.32, 28.81], [0.75, 1.4, 27.09], [2.33, 2.32, 25.39], [0.74, 6.9, 48.95], [2.32, 7.81, 47.24], [0.73, 6.9, 45.54], [2.32, 7.82, 42.22], [0.73, 6.9, 40.51], [2.31, 7.82, 38.8], [0.73, 6.9, 35.48], [2.31, 7.81, 33.78], [0.73, 6.9, 32.07], [2.32, 7.82, 28.77], [0.73, 6.89, 27.08], [2.33, 7.76, 25.37], [3.9, 6.9, 48.95], [-4.02, 7.81, 47.24], [3.9, 6.9, 45.54], [-4.02, 7.82, 42.22], [3.9, 6.9, 40.51], [-4.02, 7.82, 38.8], [3.9, 6.9, 35.48], [-4.02, 7.81, 33.78], [3.9, 6.9, 32.07], [-4.01, 7.81, 28.8], [3.91, 6.89, 27.1], [-4.01, 7.8, 25.38], [-2.43, 6.9, 48.95], [-0.85, 7.81, 47.24], [-2.43, 6.9, 45.54], [-0.85, 7.82, 42.22], [-2.43, 6.9, 40.51], [-0.85, 7.82, 38.8], [-2.44, 6.9, 35.48], [-0.85, 7.81, 33.78], [-2.44, 6.9, 32.07], [-0.84, 7.8, 28.8], [-2.43, 6.89, 27.09], [-0.85, 7.81, 25.38], [2.32, 4.16, 48.95], [3.9, 5.07, 47.24], [2.32, 4.16, 45.54], [3.9, 5.07, 42.22], [2.31, 4.16, 40.51], [3.9, 5.07, 38.8], [2.31, 4.16, 35.48], [3.9, 5.07, 33.78], [2.31, 4.16, 32.07], [3.91, 5.06, 28.81], [2.32, 4.15, 27.1], [3.9, 5.07, 25.39], [5.48, 4.16, 48.95], [-2.43, 5.07, 47.24], [5.48, 4.16, 45.54], [-2.43, 5.07, 42.22], [5.48, 4.16, 40.51], [-2.43, 5.07, 38.8], [5.48, 4.16, 35.48], [-2.44, 5.07, 33.78], [5.48, 4.16, 32.07], [-2.43, 5.06, 28.8], [5.49, 4.16, 27.08], [-2.42, 5.07, 25.38], [-0.85, 4.16, 48.95], [0.73, 5.07, 47.24], [-0.85, 4.16, 45.54], [0.73, 5.07, 42.22], [-0.85, 4.16, 40.51], [0.73, 5.07, 38.8], [-0.85, 4.16, 35.48], [0.73, 5.07, 33.78], [-0.85, 4.16, 32.07], [0.74, 5.07, 28.81], [-0.84, 4.16, 27.1], [0.73, 5.05, 25.39]], "largest_force_eV_per_A": 0.078}, "notes_on_the_results": {"warnings": ["In the slab of MoSe₂, the elements' potentials have shifted from the bulk's by amounts that differ by 0.27 eV, and their mean places its edges."]}, "run_times": ["structure search with the learned potential PET-MAD and D3 (268 atoms): 478 s on 16 vCPUs (Intel Xeon).", "r²SCAN+rVV10 potentials and edges of a bulk crystal in our DFT code, 2 runs (6 to 10 atoms): 5 to 8 s each on 16 vCPUs (AMD EPYC).", "HSE06 band edges of a bulk crystal in our DFT code, 2 runs (6 to 10 atoms): 9 to 20 s each on 16 vCPUs (AMD EPYC, Intel Xeon).", "r²SCAN+rVV10 relaxation of a slab in our DFT code, 3 runs (108 to 268 atoms): 56 to 2,795 s each on 16 vCPUs (AMD EPYC, Intel Xeon).", "r²SCAN+rVV10 single point of a slab in our DFT code (268 atoms): 678 s on 60 vCPUs (Intel Xeon).", "r²SCAN+rVV10 single point of a slab in our DFT code, 2 runs (108 to 160 atoms): 105 to 207 s each on 16 vCPUs (AMD EPYC)."]}